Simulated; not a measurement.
{"material": "Ti3SiC2", "structure_type": "312 MAX phase", "space_group": "P6_3/mmc (194)", "method": "Plane-wave PAW DFT, on a perfect, fully ordered crystal. r²SCAN, PBEsol and RPBE each relaxed it at 0 K within its space group, and searched its primitive cell for a lower electronic or magnetic state. Each keeps its own lattice. The main method is r²SCAN, whose lattice and moments any further method takes, with no such search. Spin–orbit coupling is left out unless it's named. The values are thermal means at 295 K over the interpolated bands' Fermi surface, of both spins. ρλ is the resistivity times the mean free path if every state has the same path, and at equal specularity and reflection a lower one usually means that walls and grain boundaries cost less. Its mean is that of the mean conductivity. The ballistic conductance is per area of the named plane. Sheets are counted in the double-zone scheme where the space group sticks bands together. These values have no lab check of their own.", "conventional_cell_by_method": {"r²SCAN": {"a_A": 3.0669, "c_A": 17.6801}, "PBEsol": {"a_A": 3.0419, "c_A": 17.5829}, "RPBE": {"a_A": 3.0913, "c_A": 17.8422}}, "primitive_cell_in_r²SCAN": {"vectors_A": [[3.0669, 0.0, 0.0], [-1.5335, 2.656, 0.0], [0.0, 0.0, 17.6801]], "fractional_sites": [["Ti", 0.6667, 0.3333, 0.3649], ["Ti", 0.3333, 0.6667, 0.8649], ["Ti", 0.3333, 0.6667, 0.6351], ["Ti", 0.6667, 0.3333, 0.1351], ["Ti", 0.0, 0.0, 0.5], ["Ti", 0.0, 0.0, 0.0], ["Si", 0.0, 0.0, 0.75], ["Si", 0.0, 0.0, 0.25], ["C", 0.3333, 0.6667, 0.4275], ["C", 0.6667, 0.3333, 0.9275], ["C", 0.3333, 0.6667, 0.0725], ["C", 0.6667, 0.3333, 0.5725]]}, "by_method": {"r²SCAN": {"rho_lambda_1e-16_ohm_m2": {"along a": 15.4, "along c": 14.3, "mean": 15.0}, "ballistic_conductance_1e15_S_m2": {"(0001)": 0.474, "(10-10)": 0.468, "(11-20)": 0.471, "(10-11)": 0.479, "mean over all planes": 0.5}, "area_of_both_spins_per_A2": 20.4, "mean_speed_1e5_m_s": 5.65, "states_per_eV_and_atom": 0.361}, "PBEsol": {"rho_lambda_1e-16_ohm_m2": {"along a": 15.6, "along c": 14.9, "mean": 15.3}, "ballistic_conductance_1e15_S_m2": {"(0001)": 0.454, "(10-10)": 0.463, "(11-20)": 0.464, "(10-11)": 0.473, "mean over all planes": 0.489}, "area_of_both_spins_per_A2": 19.9, "mean_speed_1e5_m_s": 5.49, "states_per_eV_and_atom": 0.352}, "RPBE": {"rho_lambda_1e-16_ohm_m2": {"along a": 15.8, "along c": 15.3, "mean": 15.6}, "ballistic_conductance_1e15_S_m2": {"(0001)": 0.443, "(10-10)": 0.455, "(11-20)": 0.456, "(10-11)": 0.464, "mean over all planes": 0.48}, "area_of_both_spins_per_A2": 19.6, "mean_speed_1e5_m_s": 5.27, "states_per_eV_and_atom": 0.374}, "r²SCAN with spin–orbit coupling": {"rho_lambda_1e-16_ohm_m2": {"along a": 15.4, "along c": 15.2, "mean": 15.4}, "ballistic_conductance_1e15_S_m2": {"(0001)": 0.451, "(10-10)": 0.465, "(11-20)": 0.468, "(10-11)": 0.474, "mean over all planes": 0.488}, "area_of_both_spins_per_A2": 19.9, "mean_speed_1e5_m_s": 5.66, "states_per_eV_and_atom": 0.358}, "LAK": {"rho_lambda_1e-16_ohm_m2": {"along a": 15.3, "along c": 14.0, "mean": 14.8}, "ballistic_conductance_1e15_S_m2": {"(0001)": 0.483, "(10-10)": 0.472, "(11-20)": 0.474, "(10-11)": 0.482, "mean over all planes": 0.505}, "area_of_both_spins_per_A2": 20.6, "mean_speed_1e5_m_s": 5.8, "states_per_eV_and_atom": 0.356}, "TASK": {"rho_lambda_1e-16_ohm_m2": {"along a": 15.3, "along c": 13.9, "mean": 14.8}, "ballistic_conductance_1e15_S_m2": {"(0001)": 0.484, "(10-10)": 0.472, "(11-20)": 0.475, "(10-11)": 0.482, "mean over all planes": 0.506}, "area_of_both_spins_per_A2": 20.6, "mean_speed_1e5_m_s": 5.94, "states_per_eV_and_atom": 0.35}, "HSE06": {"rho_lambda_1e-16_ohm_m2": {"along a": 15.3, "along c": 14.1, "mean": 14.9}, "ballistic_conductance_1e15_S_m2": {"(0001)": 0.481, "(10-10)": 0.472, "(11-20)": 0.474, "(10-11)": 0.482, "mean over all planes": 0.504}, "area_of_both_spins_per_A2": 20.5, "mean_speed_1e5_m_s": 6.74, "states_per_eV_and_atom": 0.302}}, "mean_rho_lambda": {"range_across_methods_as_percent_of_their_mean": 5.3, "over_copper's_in_the_same_functional": {"r²SCAN": 2.28, "PBEsol": 2.35, "RPBE": 2.26, "r²SCAN with spin–orbit coupling": 2.33, "LAK": 2.25, "TASK": 2.26, "HSE06": 2.26}}, "sheets_in_r²SCAN_at_0_K_with_at_least_1_percent_of_the_area": [{"copies": 2, "form": "closed, around electrons", "percent_of_the_area": 60.0, "mean_speed_1e5_m_s": 6.04}, {"copies": 1, "form": "open", "percent_of_the_area": 24.0, "mean_speed_1e5_m_s": 5.27}, {"copies": 1, "form": "open", "percent_of_the_area": 16.0, "mean_speed_1e5_m_s": 5.06}], "percent_of_the_projected_states_within_0.1_eV_of_the_Fermi_level_in_r²SCAN": {"Ti s": 1, "Ti p": 3, "Ti d": 84, "Si s": 1, "Si p": 6, "Si d": 1, "C p": 5}, "run_times": ["r²SCAN relaxation of the crystal, with a search for lower electronic states, in the DFT code (12 atoms): 61 s on 32 vCPUs (AMD EPYC).", "PBEsol relaxation of the crystal, with a search for lower electronic states, in the DFT code (12 atoms): 42 s on 32 vCPUs (AMD EPYC).", "RPBE relaxation of the crystal, with a search for lower electronic states, in the DFT code (12 atoms): 42 s on 32 vCPUs (AMD EPYC).", "r²SCAN Fermi surface, in the DFT code (12 atoms): 26 s on 16 vCPUs (AMD EPYC).", "PBEsol Fermi surface, in the DFT code (12 atoms): 19 s on 16 vCPUs (AMD EPYC).", "RPBE Fermi surface, in the DFT code (12 atoms): 18 s on 16 vCPUs (AMD EPYC).", "r²SCAN with spin–orbit coupling Fermi surface, in the DFT code (12 atoms): 52 s on 16 vCPUs (AMD EPYC).", "LAK Fermi surface, in the DFT code (12 atoms): 24 s on 16 vCPUs (AMD EPYC).", "TASK Fermi surface, in the DFT code (12 atoms): 19 s on 16 vCPUs (AMD EPYC).", "HSE06 Fermi surface, in the DFT code (12 atoms): 48 s on 16 vCPUs (AMD EPYC)."]}